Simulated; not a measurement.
{"formula": "Pb4Sn2Ta2O13", "space_group": "Imm2", "property": "Bader charges", "method": {"name": "r²SCAN, with Bader's analysis of the density", "program": "our DFT code", "known_error": "In our tests on over 100 crystals, our DFT code's and VASP's mean charges of an element differed by 0.01 e in the median, and by about 0.3 e at most, in perchlorates, where our DFT code's match a calculation with all the electrons."}, "notes": ["Sites are numbered by element in the order of the structure's list, and are given only where an element's atoms differ by 0.05 e or more.", "A Bader charge is not an oxidation state: in a salt it's usually smaller, and in an alloy it also counts how the atoms share the space.", "Our own script averages the atoms' charges, and gives any maximum of the density on a bond between two like atoms of a non-metal or metalloid to those atoms.", "The values leave out spin–orbit coupling.", "The remaining notes are on the crystal's structure and ground state.", "The gap in r²SCAN is typically 20 to 30% too narrow, by our tests.", "With spin–orbit coupling a gap in r²SCAN is usually too narrow, so it needn't be nearer the real one than the gap without."], "structure": {"cell": {"a": 7.469, "b": 7.531, "c": 10.68}, "sites": [["Pb", "4c", 0.2569, 0, 0], ["Pb", "4d", 0, 0.2522, 0.243], ["Sn", "4c", 0.2507, 0, 0.4904], ["Ta", "4d", 0, 0.2502, 0.7412], ["O", "2a", 0, 0, 0.1169], ["O", "2a", 0, 0, 0.4113], ["O", "2a", 0, 0, 0.7938], ["O", "2b", 0, 0.5, 0.0666], ["O", "2b", 0, 0.5, 0.6716], ["O", "8e", 0.1882, 0.3053, 0.8606], ["O", "8e", 0.1945, 0.2059, 0.6136]], "relaxed_in": "r²SCAN", "starting_structure": "a guess, made by putting other elements into another crystal's structure, and relaxing or resizing it with learned potentials"}, "values": {"mean_charges_e": {"Pb": 1.4, "Sn": 2.61, "Ta": 3.05, "O": -1.3}, "charges_of_unlike_sites_e": {"O1": -1.2, "O2": -1.31, "O3": -1.29, "O4": -1.32, "O5": -1.32, "O6": -1.3, "O7": -1.32}, "mean_basin_volumes_Å3": {"Pb": 21.8, "Sn": 9.9, "Ta": 9.0, "O": 13.5}}, "ground_state": {"method": "r²SCAN", "program": "our DFT code", "energy_above_hull_meV_per_atom": 0, "magnetic_order": "none"}, "run_times": {"this_property": ["Our DFT code, r²SCAN single point with Bader charges (21 atoms, 5×5×5 k-mesh): 67 s on 4 vCPUs (Intel Xeon)."]}}